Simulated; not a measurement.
{"property": "ideal tensile strength", "host": "ZnTe", "host_structure": "zinc-blende", "load": "tension along [1 1 1]", "series": ["Ideal strengths of zinc-blende ZnTe", "The ideal strength of zinc-blende crystals in tension along [1 1 1]"], "definition": "The crystal is stretched along [1 1 1], which is z, with its atoms and the other five stresses relaxed. The x axis is along [1 -1 0]. The ideal strength is the first peak of the true stress against the engineering strain, along a path that keeps the cell's periodicity and the symmetry that the load leaves. It is an upper bound for a crystal with no defects, and real ones usually fail far below it.", "method": "r²SCAN, PBEsol and RPBE each relaxed the crystal and followed its own path, in VASP 6.6.1 (a patched build), in a cell of 2 atoms with 4,096 k-points and Gaussian smearing of 0.1 eV. All values are from plane waves to 600 eV and the PAW datasets Zn_GW and Te (but Te_GW in HSE06). Stresses were corrected for the basis's Pulay stress. An optimiser of ours relaxed whatever the load's symmetry leaves free, until what was left should change the stress by about 1% or 0.02 GPa, though a point, even the peak, can be some 6% high where the crystal is about to give way. The highest point was then nudged, within that symmetry, and relaxed again more tightly. A fall of under 2% or 0.03 GPa isn't counted as a peak. The peak is the highest calculated point, so its strain can be off by half a step, and its stress can be about 2% low. HSE06 is a single point at r²SCAN's peak, on 125 k-points. Its stress is the slope of its energy along that path, with r²SCAN's change to the finer mesh added, so it only estimates its own peak. The runs had no spin. r²SCAN's path was tested near its highest stress, and further back if it was unstable there. The test took the phonons by finite displacements (Phonopy), at the 16 wavevectors of a supercell of 32 atoms with 54 k-points, and long waves in every direction from the elastic constants under that stress. It misses instabilities at other wavevectors, and any that has healed by that strain. Wavevectors are in the conventional cell's reciprocal vectors. Gaps are those on the k-mesh. There is no spin–orbit coupling, zero-point motion or temperature.", "known_errors": "On the cases calculated so far, the main method missed its check against published measurements, most of them taken from abstracts or at second hand: the limit in tension should be at least the strength of the best whiskers, nanowires and sheets, and was 2.4 times that at the median of 31 axes. But it was over 10% below in 5, mostly fcc metals along [1 1 0], whose measurements are themselves doubtful. Over all, the order was right in 84% of the pairs whose measurements differ by over 30%. In a sample of cases, a finer k-mesh with less smearing moved most peaks by under 1%, but several metals' by up to 7%. Where a curve pauses, the mesh can also decide whether that pause counts as the first peak, and so change the value severalfold. Single points in a second code, our DFT code, on the same structures gave most peak stresses within 2%, and all over 1 GPa within 6%. Where PBEsol's peak was estimated in the same way as HSE06's, as a test, it missed that functional's own by 1% at the median, but by over 10% in a few cases.", "peak_stress_GPa": {"r2SCAN": 7.71, "PBEsol": 8.24, "RPBE": 5.13, "HSE06": 7.29}, "agreement": "The methods span 3.11 GPa, or 44% of their mean size.", "strain_at_the_peak_percent": {"r2SCAN": 13.5, "PBEsol": 15.0, "RPBE": 11.2}, "how_the_path_ends": {"r2SCAN, PBEsol and RPBE": "The stress passes through a smooth peak."}, "earlier_instability": "In r²SCAN no tested phonon or long wave is clearly unstable at a strain of 12.5%, where the stress is 100% of its highest.", "peak_stress_over_modulus_under_this_load_r2SCAN": 0.093, "unstrained_crystal": {"space_group": "F-43m (216)", "conventional_cell_to_which_the_indices_refer": {"r2SCAN": {"a_ang": 6.116}, "PBEsol": {"a_ang": 6.069}, "RPBE": {"a_ang": 6.266}}, "modulus_under_this_load_from_the_elastic_constants_r2SCAN_GPa": 83, "the_same_from_a_parabola_through_the_path's_first_three_points_r2SCAN_GPa": 81, "structure_r2SCAN": {"cell_ang": [[-2.162, -1.248, 3.531], [2.162, -1.248, 3.531], [0.0, 2.497, 3.531]], "atoms_ang": ["Zn 0.000 0.000 0.000", "Te 0.000 0.000 2.648"]}}, "path_r2SCAN": {"columns": ["strain_percent", "stress_GPa", "energy_meV_per_atom", "volume_change_percent", "strain_along_x_percent", "strain_along_y_percent", "the_Zn–Te_bond_that_stretches_most_ang", "gap_eV"], "rows": ["0.0 | 0.01 | 0.0 | 0.0 | 0.0 | 0.0 | 2.648 | 1.78", "1.0 | 0.82 | 0.8 | 0.5 | -0.2 | -0.2 | 2.662 | 1.72", "2.5 | 2.04 | 4.7 | 1.4 | -0.5 | -0.5 | 2.683 | 1.62", "5.0 | 3.93 | 18.0 | 3.0 | -1.0 | -1.0 | 2.727 | 1.44", "7.5 | 5.6 | 39.0 | 4.6 | -1.4 | -1.4 | 2.777 | 1.25", "10.0 | 6.94 | 66.4 | 6.4 | -1.6 | -1.6 | 2.842 | 1.08", "12.5 | 7.71 | 98.2 | 8.5 | -1.8 | -1.8 | 2.934 | 0.99", "13.5 | 7.71 | 111.4 | 9.6 | -1.7 | -1.7 | 2.985 | 1.0", "15.0 | 7.62 | 131.3 | 11.1 | -1.7 | -1.7 | 3.057 | 1.02", "17.5 | 6.27 | 161.3 | 14.4 | -1.3 | -1.3 | 3.237 | 1.28"]}, "tests_of_stability_r2SCAN": {"columns": ["strain_percent", "lowest_phonon", "stiffness_of_the_softest_long_wave_GPa"], "rows": ["12.5 | 1.36 THz at q = (0, 0.5, -0.5) | 10.4"]}, "path_PBEsol_strain_percent_and_stress_GPa": "0.0 0.0; 1.0 0.81; 2.5 1.97; 5.0 3.85; 7.5 5.55; 10.0 6.98; 12.5 8.01; 15.0 8.24; 16.2 8.07; 17.5 7.67", "path_RPBE_strain_percent_and_stress_GPa": "0.0 0.0; 1.0 0.66; 2.5 1.63; 5.0 3.08; 7.5 4.27; 10.0 5.03; 11.2 5.13; 12.5 5.06; 15.0 4.34", "at_the_highest_stress_r2SCAN": {"space_group": "R3m (160)", "stresses_xx_yy_zz_yz_xz_xy_GPa_tension_positive": [-0.01, -0.01, 7.71, 0.0, 0.0, 0.0], "bonds_in_the_cell_with_their_lengths_unstrained_and_here_ang": ["1 Zn–Te: 2.65 to 2.99", "3 Zn–Te: 2.65 to 2.66"], "structure": {"cell_ang": [[-2.125, -1.227, 4.008], [2.125, -1.227, 4.008], [0.0, 2.453, 4.008]], "atoms_ang": ["Zn 0.000 0.000 0.010", "Te 0.000 0.000 2.996"]}}, "gaps_there_on_HSE06's_mesh_eV": {"HSE06": 1.39, "r2SCAN": 1.0}, "run_times": ["r²SCAN relaxation of the crystal, in VASP (2 atoms): 253 s on 16 vCPUs (AMD EPYC).", "r²SCAN relaxations along the path, in VASP (2 atoms): 1,381 s on 16 vCPUs (AMD EPYC).", "HSE06 single point at the peak, in VASP (2 atoms): 191 s on 32 vCPUs (AMD EPYC).", "r²SCAN single point at the peak, in VASP (2 atoms): 15 s on 16 vCPUs (AMD EPYC).", "r²SCAN phonons and stiffness of the unstrained crystal, in VASP (32 atoms): 2,783 s on 32 vCPUs (Intel Xeon).", "r²SCAN phonons and stiffness of the strained crystal, in VASP (32 atoms): 4,317 s on 32 vCPUs (AMD EPYC).", "PBEsol relaxation of the crystal, in VASP (2 atoms): 38 s on 16 vCPUs (AMD EPYC).", "PBEsol relaxations along the path, in VASP (2 atoms): 352 s on 16 vCPUs (AMD EPYC).", "RPBE relaxation of the crystal, in VASP (2 atoms): 32 s on 16 vCPUs (AMD EPYC).", "RPBE relaxations along the path, in VASP (2 atoms): 404 s on 16 vCPUs (AMD EPYC)."]}